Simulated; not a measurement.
{"series": "Selective deposition: RuO₄ [ruthenium tetroxide] on a layer of AcOH [acetic acid] on each surface", "what_changes": "the surface", "about": "These values are gathered from the members' own records, and the series may have further members that aren't given here. A pair of members is compared in the methods that have both. The methods disagree on it if two put it in opposite orders, each by more than any stated margin, and it's otherwise too close to tell if one is within that margin. Signs are counted likewise. A percentage is null where the mean size is within the margin. Agreement between methods doesn't show that they're right.", "quantities": [{"quantity": "the whole precursor's adsorption energy on the full layer, in eV", "methods_and_checks": ["Plane-wave PAW DFT on slabs in the DFT code. Learned potentials proposed the structures, r²SCAN+rVV10 converged them, and any other method is a single point on those. Energies have no zero-point terms. Each member has the fastest of its searched reactions, by transition-state theory at 250 °C and 10 Pa, so the sort can change along the series. A product can fall back until its by-product leaves, or until a further step uses it up, which is assumed to take a second. An H atom that splits off an arriving molecule on a metal is assumed not to return. The layer is one packing in a small periodic cell, on an ideal slab, and a missing molecule repeats in every cell. A real layer has a range of gaps, and boundaries and dirt, and can spread aside to make room. A co-reactant can also change it, as by hydrolysing a silane's remaining ligands. So these numbers don't say whether a real film grows. No barrier in a layer has been checked against a measurement. Forty cases on layers were searched again, from another seed and with twice the effort. In r²SCAN+rVV10, 76 bound states moved by 0.06 eV on average (5% of the binding), and three were lower by 0.2 to 0.9 eV. 126 reactions' tops moved by 0.15 eV (13% of their mean distance from the gas's level): 12 were lower by 0.2 to 1.3 eV, and 14 higher by 0.2 to 1.0. So the fastest rate at 250 °C moved over a hundredfold on 17 of 75 faces. Both searches share their potentials and their rules for sites, and can miss the same path. These are calculated steps on ideal slabs, and no forecast of whether or where a film grows, even where the methods agree. A rule that we built on such steps called 22 of 50 published cases of selective deposition rightly (44%), where always saying “no selectivity” gets 25."], "members": [{"member": "amorphous SiO₂ with 4.1 OH per nm²", "r²SCAN+rVV10": -0.6, "rev-vdW-DF2": -0.44, "optB88-vdW": -0.63, "HSE06-D3(BJ)": -0.58}, {"member": "bare Ru(0001)", "note": "It's held by a transfer of charge, with no bond, and so this depends on its coverage.", "r²SCAN+rVV10": -1.15, "rev-vdW-DF2": -1.04, "optB88-vdW": -1.17}, {"member": "methylated amorphous SiO₂ (a model of SiOCH), with 2.8 Si–CH₃ and 1.4 OH per nm²", "r²SCAN+rVV10": -0.61, "rev-vdW-DF2": -0.46, "optB88-vdW": -0.7, "HSE06-D3(BJ)": -0.67, "ωB97M-V": -0.6}]}, {"quantity": "the energy of the fastest reaction's top on the full layer, from the reactants, in eV", "methods_and_checks": ["Plane-wave PAW DFT on slabs in the DFT code. Learned potentials proposed the structures, r²SCAN+rVV10 converged them, and any other method is a single point on those. Energies have no zero-point terms. Each member has the fastest of its searched reactions, by transition-state theory at 250 °C and 10 Pa, so the sort can change along the series. A product can fall back until its by-product leaves, or until a further step uses it up, which is assumed to take a second. An H atom that splits off an arriving molecule on a metal is assumed not to return. The layer is one packing in a small periodic cell, on an ideal slab, and a missing molecule repeats in every cell. A real layer has a range of gaps, and boundaries and dirt, and can spread aside to make room. A co-reactant can also change it, as by hydrolysing a silane's remaining ligands. So these numbers don't say whether a real film grows. No barrier in a layer has been checked against a measurement. Forty cases on layers were searched again, from another seed and with twice the effort. In r²SCAN+rVV10, 76 bound states moved by 0.06 eV on average (5% of the binding), and three were lower by 0.2 to 0.9 eV. 126 reactions' tops moved by 0.15 eV (13% of their mean distance from the gas's level): 12 were lower by 0.2 to 1.3 eV, and 14 higher by 0.2 to 1.0. So the fastest rate at 250 °C moved over a hundredfold on 17 of 75 faces. Both searches share their potentials and their rules for sites, and can miss the same path. These are calculated steps on ideal slabs, and no forecast of whether or where a film grows, even where the methods agree. A rule that we built on such steps called 22 of 50 published cases of selective deposition rightly (44%), where always saying “no selectivity” gets 25."], "members": [{"member": "amorphous SiO₂ with 4.1 OH per nm²", "note": "[C₂H₂O₂]H* + RuO₄ → [C₂H₂O₂]ORuO₂(OH)*, where the inhibitor's group is in square brackets.", "r²SCAN+rVV10": 0.78, "rev-vdW-DF2": 0.93, "optB88-vdW": 0.81, "HSE06-D3(BJ)": 0.92}, {"member": "bare Ru(0001)", "note": "[C₂H₂O₂]H* + RuO₄ → [C₂H₂O₂]ORuO₂(OH)*, where the inhibitor's group is in square brackets. Its top is a constrained structure, and no saddle.", "r²SCAN+rVV10": 0.18, "rev-vdW-DF2": 0.3, "optB88-vdW": 0.2}, {"member": "bare TiN(100)", "note": "[C₂H₂O₂]H* + RuO₄ → [C₂H₂O₂]ORuO₂(OH)*, where the inhibitor's group is in square brackets.", "r²SCAN+rVV10": -0.13, "rev-vdW-DF2": 0.24, "optB88-vdW": 0.05}, {"member": "methylated amorphous SiO₂ (a model of SiOCH), with 2.8 Si–CH₃ and 1.4 OH per nm²", "note": "C–H* + RuO₄ → C–(RuO₄·H)*.", "r²SCAN+rVV10": 0.75, "rev-vdW-DF2": 0.8, "optB88-vdW": 0.64, "HSE06-D3(BJ)": 0.6, "ωB97M-V": 0.78}]}, {"quantity": "the whole precursor's adsorption energy on the layer with one molecule missing, in eV", "methods_and_checks": ["Plane-wave PAW DFT on slabs in the DFT code. Learned potentials proposed the structures, r²SCAN+rVV10 converged them, and any other method is a single point on those. Energies have no zero-point terms. Each member has the fastest of its searched reactions, by transition-state theory at 250 °C and 10 Pa, so the sort can change along the series. A product can fall back until its by-product leaves, or until a further step uses it up, which is assumed to take a second. An H atom that splits off an arriving molecule on a metal is assumed not to return. The layer is one packing in a small periodic cell, on an ideal slab, and a missing molecule repeats in every cell. A real layer has a range of gaps, and boundaries and dirt, and can spread aside to make room. A co-reactant can also change it, as by hydrolysing a silane's remaining ligands. So these numbers don't say whether a real film grows. No barrier in a layer has been checked against a measurement. Forty cases on layers were searched again, from another seed and with twice the effort. In r²SCAN+rVV10, 76 bound states moved by 0.06 eV on average (5% of the binding), and three were lower by 0.2 to 0.9 eV. 126 reactions' tops moved by 0.15 eV (13% of their mean distance from the gas's level): 12 were lower by 0.2 to 1.3 eV, and 14 higher by 0.2 to 1.0. So the fastest rate at 250 °C moved over a hundredfold on 17 of 75 faces. Both searches share their potentials and their rules for sites, and can miss the same path. These are calculated steps on ideal slabs, and no forecast of whether or where a film grows, even where the methods agree. A rule that we built on such steps called 22 of 50 published cases of selective deposition rightly (44%), where always saying “no selectivity” gets 25."], "members": [{"member": "amorphous SiO₂ with 4.1 OH per nm²", "r²SCAN+rVV10": -0.55, "rev-vdW-DF2": -0.37, "optB88-vdW": -0.56, "HSE06-D3(BJ)": -0.54}, {"member": "bare Ru(0001)", "r²SCAN+rVV10": -4.32, "rev-vdW-DF2": -3.53, "optB88-vdW": -3.59}, {"member": "bare TiN(100)", "r²SCAN+rVV10": -5.23, "rev-vdW-DF2": -4.29, "optB88-vdW": -4.7}]}, {"quantity": "the energy of the fastest reaction's top on the layer with one molecule missing, from the reactants, in eV", "methods_and_checks": ["Plane-wave PAW DFT on slabs in the DFT code. Learned potentials proposed the structures, r²SCAN+rVV10 converged them, and any other method is a single point on those. Energies have no zero-point terms. Each member has the fastest of its searched reactions, by transition-state theory at 250 °C and 10 Pa, so the sort can change along the series. A product can fall back until its by-product leaves, or until a further step uses it up, which is assumed to take a second. An H atom that splits off an arriving molecule on a metal is assumed not to return. The layer is one packing in a small periodic cell, on an ideal slab, and a missing molecule repeats in every cell. A real layer has a range of gaps, and boundaries and dirt, and can spread aside to make room. A co-reactant can also change it, as by hydrolysing a silane's remaining ligands. So these numbers don't say whether a real film grows. No barrier in a layer has been checked against a measurement. Forty cases on layers were searched again, from another seed and with twice the effort. In r²SCAN+rVV10, 76 bound states moved by 0.06 eV on average (5% of the binding), and three were lower by 0.2 to 0.9 eV. 126 reactions' tops moved by 0.15 eV (13% of their mean distance from the gas's level): 12 were lower by 0.2 to 1.3 eV, and 14 higher by 0.2 to 1.0. So the fastest rate at 250 °C moved over a hundredfold on 17 of 75 faces. Both searches share their potentials and their rules for sites, and can miss the same path. These are calculated steps on ideal slabs, and no forecast of whether or where a film grows, even where the methods agree. A rule that we built on such steps called 22 of 50 published cases of selective deposition rightly (44%), where always saying “no selectivity” gets 25."], "members": [{"member": "amorphous SiO₂ with 4.1 OH per nm²", "note": "[C₂H₂O₂]H* + RuO₄ → [C₂H₂O₂]ORuO₂(OH)*, where the inhibitor's group is in square brackets.", "r²SCAN+rVV10": 0.74, "rev-vdW-DF2": 0.87, "optB88-vdW": 0.75, "HSE06-D3(BJ)": 0.82}, {"member": "bare Ru(0001)", "note": "RuO₄ → RuO₃* + O*.", "r²SCAN+rVV10": -3.53, "rev-vdW-DF2": -2.83, "optB88-vdW": -2.86}, {"member": "bare TiN(100)", "note": "RuO₄ → RuO₃* + O*. The single point of the reaction's top lies 0.12 eV below the run that made its structure, so the two are probably in different electronic states.", "r²SCAN+rVV10": -4.47, "rev-vdW-DF2": -3.59, "optB88-vdW": -4.05}]}]}